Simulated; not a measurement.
{"series": "Adsorption of CO2 on hydroxylated HfO₂", "what_changes": "its form and face", "about": "These values are gathered from the members' own records, and the series may have further members that aren't given here. A pair of members is compared in the methods that have both. The methods disagree on it if two put it in opposite orders, each by more than any stated margin, and it's otherwise too close to tell if one is within that margin. Signs are counted likewise. A percentage is null where the mean size is within the margin. Agreement between methods doesn't show that they're right.", "quantities": [{"quantity": "adsorption energy, in eV", "methods_and_checks": ["Plane-wave PAW DFT, with one adsorbate in a periodic slab's cell. A learned potential proposed the poses, r²SCAN+rVV10 relaxed the best, and the other functionals took its lowest structure, which they relaxed again on metals and left as it was elsewhere, so another form may be lower in them. Each value is for the lowest structure found in which the adsorbate stays whole, counted from the clean slab and the free adsorbate, and is negative for binding. A member that reacted in every start, or in effect in its lowest structure, is missing. Reactions weren't searched for and no barrier was calculated, so a member with no remark on a lower product may be only metastable too. Members can also differ in their cell, as each one's coverage shows, and unlike surfaces in their slab's thickness and in how fully they're ended."], "members": [{"member": "hydroxylated monoclinic HfO₂(-111), with 2.3 terminal OH and 2.3 bridging OH per nm²", "note": "0.8 per nm²; O bonded to the surface's Hf at 2.28 Å; the search also met a lower product of a reaction, at -1.22 eV in r²SCAN+rVV10; its class is unchecked against measurements", "r²SCAN+rVV10": -1.07, "rev-vdW-DF2": -0.7, "RPBE-D3": -0.17, "HSE06-D3": -1.05, "ωB97M-V": -1.05}, {"member": "hydroxylated monoclinic HfO₂(001), with 7.6 bridging OH per nm²", "note": "0.9 per nm²; O bonded to the surface's Hf at 2.16 Å, hydrogen-bonded, with 1 Hf–O bond of the slab opened; its class is unchecked against measurements", "r²SCAN+rVV10": -0.73, "rev-vdW-DF2": -0.49, "RPBE-D3": -0.06, "HSE06-D3": -0.76, "ωB97M-V": -0.75}, {"member": "amorphous HfO₂ with 6.7 OH per nm²", "note": "0.8 per nm²; hydrogen-bonded, reaching below the outermost atoms; the search also met a lower product of a reaction, at -0.62 eV in r²SCAN+rVV10; its class is unchecked against measurements", "r²SCAN+rVV10": -0.49, "rev-vdW-DF2": -0.37, "RPBE-D3": -0.39, "HSE06-D3": -0.48, "ωB97M-V": -0.51}], "agreement": {"margin": 0.05, "all methods": {"on_each_member's_sign": {"agree": 3, "disagree": 0}, "on_each_pair's_order": {"agree": 1, "disagree": 2}}, "rev-vdW-DF2 against r²SCAN+rVV10": {"on_each_member's_sign": {"agree": 3, "disagree": 0}, "on_each_pair's_order": {"agree": 3, "disagree": 0}, "mean_difference": 0.243, "mean_absolute_difference_as_percent_of_the_mean_size": 31.9, "mean_absolute_difference_in_changes_between_members_as_percent_of_their_mean_size": 43.1}, "RPBE-D3 against r²SCAN+rVV10": {"on_each_member's_sign": {"agree": 3, "disagree": 0}, "on_each_pair's_order": {"agree": 1, "disagree": 2}, "mean_difference": 0.557, "mean_absolute_difference_as_percent_of_the_mean_size": 72.9, "mean_absolute_difference_in_changes_between_members_as_percent_of_their_mean_size": 137.9}, "HSE06-D3 against r²SCAN+rVV10": {"on_each_member's_sign": {"agree": 3, "disagree": 0}, "on_each_pair's_order": {"agree": 3, "disagree": 0}, "mean_difference": 0.0, "mean_absolute_difference_as_percent_of_the_mean_size": 2.6, "mean_absolute_difference_in_changes_between_members_as_percent_of_their_mean_size": 8.6}, "ωB97M-V against r²SCAN+rVV10": {"on_each_member's_sign": {"agree": 3, "disagree": 0}, "on_each_pair's_order": {"agree": 3, "disagree": 0}, "mean_difference": -0.00667, "mean_absolute_difference_as_percent_of_the_mean_size": 2.6, "mean_absolute_difference_in_changes_between_members_as_percent_of_their_mean_size": 6.9}}}]}